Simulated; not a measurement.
{"formula": "Ni3Sb5Te", "space_group": "P2/m", "property": "Bader charges", "method": {"name": "r²SCAN, with Bader's analysis of the density", "program": "our DFT code", "known_error": "In our tests on over 100 crystals, our DFT code's and VASP's mean charges of an element differed by 0.01 e in the median, and by about 0.3 e at most, in perchlorates, where our DFT code's match a calculation with all the electrons."}, "notes": ["Sites are numbered by element in the order of the structure's list, and are given only where an element's atoms differ by 0.05 e or more.", "A Bader charge is not an oxidation state: in a salt it's usually smaller, and in an alloy it also counts how the atoms share the space.", "Our own script averages the atoms' charges, and gives any maximum of the density on a bond between two like atoms of a non-metal or metalloid to those atoms.", "Electrons between the atoms, as in an electride, count as an atom's unless the density has a maximum there.", "The values leave out spin–orbit coupling."], "values": {"mean_charges_e": {"Ni": -0.22, "Sb": 0.17, "Te": -0.16}, "charges_of_unlike_sites_e": {"Ni1": -0.29, "Ni2": -0.31, "Ni3": -0.16, "Ni4": -0.22, "Sb1": 0.15, "Sb2": 0.12, "Sb3": 0.14, "Sb4": 0.17, "Sb5": 0.25}, "mean_basin_volumes_Å3": {"Ni": 13.9, "Sb": 24.9, "Te": 26.9}}, "structure": {"cell": {"a": 6.289, "b": 3.897, "c": 15.728, "beta": 90.13}, "sites": [["Ni", "1a", 0, 0, 0], ["Ni", "1h", 0.5, 0.5, 0.5], ["Ni", "2m", 0.0008, 0, 0.3332], ["Ni", "2n", 0.4981, 0.5, 0.8323], ["Sb", "2m", 0.361, 0, 0.591], ["Sb", "2m", 0.3619, 0, 0.9275], ["Sb", "2m", 0.3643, 0, 0.2615], ["Sb", "2n", 0.1401, 0.5, 0.4268], ["Sb", "2n", 0.1452, 0.5, 0.0913], ["Te", "2n", 0.1357, 0.5, 0.7606]], "relaxed_in": "r²SCAN", "starting_structure": "a guess, made by putting other elements into another crystal's structure, and relaxing or resizing it with learned potentials"}, "ground_state": {"method": "r²SCAN", "program": "our DFT code", "energy_above_hull_meV_per_atom": 7, "magnetic_order": "none"}, "run_times": {"this_property": ["Our DFT code, r²SCAN single point with Bader charges (18 atoms, 224 k-points): 63 s on 16 vCPUs (Intel Xeon)."]}}